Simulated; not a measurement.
{"formula": "Sn5Te7", "space_group": "P-3m1", "property": "orbital make-up of the electronic states", "method": {"name": "r²SCAN+rVV10, with Löwdin's projections of the states", "program": "our DFT code", "known_error": "In our tests on 61 crystals, our DFT code and VASP agreed within 0.05 eV on a centre and 1 point on a share nine times in ten, but another choice of orbitals often changes a share by 10 to 60% of itself, and typically moves a centre by 0.1 eV, or by 0.3 for an early metal's d and 0.7 for a metal's p."}, "notes": ["Our DFT code projects the states on free atoms' orbitals, made orthogonal by Löwdin's method, and our own script averages over energy, so counts and shares are approximate.", "A shell's centre is the mean energy of the middle 80% of its filled states, over all its element's atoms, and its marks are the means around their 10% and 90% points. Its count includes its share of the bonds, so a formally empty shell has one too.", "Energies are from the Fermi level, and states are counted down to −17 eV. A shell may have gaps between its marks, so its centre is a mean and needn't be a level. Weight in a distant band can pull a mark far out, and the centre too.", "Densities of states are of both spins, and are converged to about 5%, except beside narrow peaks and in dips. Those at the Fermi level are averaged over about 0.1 eV, so beside a steep edge they take in its tail.", "The rest of the states lies in shells that aren't named, such as most elements' outer s, or in no orbital, as between the atoms.", "These states are calculated without spin–orbit coupling, which would split Sn 5p and Te 5p."], "structure": {"cell": {"a": 4.265, "c": 24.149}, "sites": [["Sn", "1a", 0, 0, 0], ["Sn", "2d", "1/3", "2/3", 0.1615], ["Sn", "2d", "1/3", "2/3", 0.42], ["Te", "1b", 0, 0, 0.5], ["Te", "2c", 0, 0, 0.2293], ["Te", "2d", "1/3", "2/3", 0.6482], ["Te", "2d", "1/3", "2/3", 0.9241]], "relaxed_in": "r²SCAN+rVV10", "starting_structure": "a guess, made by putting other elements into another crystal's structure, and relaxing or resizing it with learned potentials"}, "values": {"filled_shells": {"Sn 5s": {"electrons_per_atom": 1.7, "centre_eV": -6.76, "lower_mark_eV": -10.6, "upper_mark_eV": -1.3}, "Sn 5p": {"electrons_per_atom": 2.2, "centre_eV": null, "lower_mark_eV": null, "upper_mark_eV": -1.4}, "Te 5s": {"electrons_per_atom": 1.8, "centre_eV": -11.25, "lower_mark_eV": -12.4, "upper_mark_eV": -6.8}, "Te 5p": {"electrons_per_atom": 4.2, "centre_eV": -2.76, "lower_mark_eV": -6.1, "upper_mark_eV": -0.9}}, "states_at_the_fermi_level_per_eV_per_atom": 0.48, "mean_states_per_eV_per_atom_in_ranges_from_the_fermi_level": {"−1.5 to 0 eV": 0.51, "−0.3 to 0 eV": 0.43, "0 to 0.3 eV": 0.57, "0 to 1.5 eV": 0.22}, "shares_at_the_fermi_level_percent": {"Te 5p": 61, "Sn 5s": 24, "Sn 5p": 11, "Te 5s": 1, "the rest": 3}, "states_at_the_fermi_level_per_eV_per_atom_of_its_element": {"Sn 5s": 0.28, "Sn 5p": 0.12, "Te 5s": 0.011, "Te 5p": 0.51}}, "ground_state": {"method": "r²SCAN+rVV10", "program": "our DFT code", "energy_above_hull_meV_per_atom": 0, "magnetic_order": "none"}, "notes_on_the_results": {"notes": ["Part of Sn 5p lies far down, among the s bands, which pull its lower mark down to −11.5 eV, and can pull its centre too, which comes out at −4.11 eV, so neither is given as a value.", "Within 1.5 eV of the Fermi level the density of states, per eV and atom and averaged over about 0.1 eV, is highest (0.85) at the lower end of that range. Unaveraged, it is under 0.002, as in a gap or a very light band, from about +1.12 to +1.57 eV."]}, "run_times": {"this_property": ["Our DFT code, r²SCAN+rVV10 single point with density of states (12 atoms, 300 k-points, 972-point k-mesh for the density of states): 45 s on 16 vCPUs (AMD EPYC)."]}}